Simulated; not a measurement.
{"formula": "Ra(IO3)2", "space_group": "C2/c", "property": "effective masses", "method": {"name": "r²SCAN without spin–orbit coupling or phonons, as the bare bands' conductivity masses, averaged over each edge's carriers at 300 K", "program": "The DFT code and BoltzTraP2 26.3.1", "known_error": "In our tests against HSE06 with spin–orbit coupling, r²SCAN's mean masses were 8% off for the electrons of 12 semiconductors and 13% off for the holes of nine, which were mostly too light."}, "notes": ["A carrier's mass is the harmonic mean over directions.", "The distance to the next band is the least at one k-point, among the states within 0.1 eV of the edge.", "Spin–orbit coupling on its heavy atoms can change the masses markedly.", "Coordinates of k are in the reciprocal axes of the conventional cell.", "The remaining notes are on the crystal's structure and ground state.", "Rough estimates, from structures that learned potentials relaxed, put some other structures of this formula higher, and DFT didn't calculate them.", "Nearly all the compounds of Ra from which the hull is built are copies of like elements' compounds, so a missing competing phase is likelier than usual.", "The gap in r²SCAN is typically 20 to 30% too narrow, by our tests."], "values": {"electron_mass_mₑ": 1.1, "electron_masses_by_direction_mₑ": {"at 5° from c": 0.51, "at 5° from the normal to the bc plane": 1.7, "along b": 5.9}, "electron_density_of_states_mass_mₑ": 2.6, "effective_density_of_conduction_states_at_300_K_per_cm3": 1e+20, "conduction_bottom_at": "zone-boundary point k = (0.5, 0.5, 0)", "distance_to_the_next_conduction_band_eV": 0.25, "hole_mass_mₑ": 2.7, "hole_masses_by_direction_mₑ": {"at 2° from c": 1.1, "along b": 7.0, "at 2° from the normal to the bc plane": 9.3}, "hole_density_of_states_mass_mₑ": 5.1, "effective_density_of_valence_states_at_300_K_per_cm3": 2.9e+20, "valence_top_at": "near k = (0.34, 0.02, −0.01)", "distance_to_the_next_valence_band_eV": 0.02}, "structure": {"cell": {"a": 12.823, "b": 8.033, "c": 8.751, "beta": 128.96}, "sites": [["Ra", "4e", 0, 0.1299, 0.25], ["I", "8f", 0.18, 0.4717, 0.686], ["O", "8f", 0.0809, 0.3401, 0.0763], ["O", "8f", 0.1527, 0.0603, 0.6578], ["O", "8f", 0.1823, 0.4041, 0.4904]], "relaxed_in": "r²SCAN", "starting_structure": "a guess, made by putting other elements into another crystal's structure, with its cell estimated from like compounds, by learned potentials and a fit to DFT's volumes"}, "ground_state": {"method": "r²SCAN", "program": "dft", "energy_above_hull_meV_per_atom": 0, "magnetic_order": "none"}, "run_times": {"this_property": ["r²SCAN single point with band energies, 5 runs (18 atoms, 3×3×3 k-mesh): from 21 s (bands at 48 k-points) to 3.6 min (bands at 320 k-points) on 16 vCPUs (Intel Xeon), summing to 6.9 min.", "r²SCAN single point with band energies (18 atoms, 3×3×3 k-mesh, bands at 1 k-point): 15 s on 4 vCPUs (Intel Xeon).", "BoltzTraP2, band interpolation and Boltzmann transport (18 atoms, 8 bands, 552 irreducible k-points): 6 s on 4 vCPUs (Intel Xeon).", "Together these used 1.9 vCPU-hours."]}}